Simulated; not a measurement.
{"material": "R-3m BaSiF₆(11-20) on R-3m RbErO₂(0001)", "family": "junctions of semiconductors and insulators", "design": {"substrate": "RbErO2", "film": "BaSiF6", "fit": 1}, "method": "One abrupt interface between two stoichiometric slabs in vacuum, at 0 K, with the film strained to the substrate. Indices are on the axes of each space group's standard setting. Each crystal was relaxed beforehand in r²SCAN+rVV10 in VASP. The learned potential PET-MAD ranked its faces and endings, and with D3 chose the arrangement, and but for magnetic metals and some other magnets set the film's thinning and inner displacements and each slab's far face, which DFT holds as they are. r²SCAN+rVV10 in our DFT code (PAW, 480 eV, dipole correction) relaxed up to 6 Å on each side of the interface, and the same atoms of each slab alone, for up to three pairs of endings. The values are those of the pair with the highest work of separation less the cost of its two cuts, which is the potential's less what the bare slabs gain in DFT. Band edges are those of the unstrained bulk crystals in HSE06, plus any spin–orbit shift from r²SCAN in VASP, lined up by the atoms' potentials in each slab's middle, and followed to the interface along any field there.", "check_against_measurements": {"summary": "The valence offsets were compared with published measurements on 103 pairs, whatever face was measured, and the conduction offsets on 40, many of them derived from measured gaps. They were 0.91 and 0.93 eV off (root mean square). Half of the valence offsets were within 0.38 eV, but 19 missed by over 1 eV, and the worst by 3.9 eV. Sorted afterwards, those with a face that is said to be made neutral by a partly filled plane, or with a warning of a field, did no better than predicting no change, and those with a gap of over 6 eV were about 1.2 eV off. The work and the dipole are unchecked. About a fifth of the library was added after this comparison: most of its magnets, ordered alloys and semimetals, every crystal of over 24 atoms, and those with Pr, Nd or a noble gas.", "properties": {"valence offset": {"bar": "missed, with a mean error in a change of 0.92 eV, against a bar of 0.35 and 1.76 for predicting no change", "least_change_taken_as_resolved": "0.95 eV"}, "conduction offset": {"bar": "missed, with a mean error in a change of 0.70 eV, against a bar of 0.35 and 1.42 for predicting no change", "least_change_taken_as_resolved": "0.95 eV"}}}, "known_limit": "Where our DFT code holds a lanthanide's 4f shell in the core, it uses pslibrary's PAW files with an added f projector. That projector was set by agreement with VASP, so a repeat in VASP isn't wholly independent.", "warnings": ["The 4f electrons of Er are held in the core, as for a trivalent atom, by pslibrary's PAW files with an added f projector that was set by agreement with VASP.", "Nothing tests how far the two crystals would react in time, or whether this interface could be grown. Other faces, endings or oxygen contents can give very different values."], "caution": "Some of these results are doubtful; see the notes after them.", "substrate": {"formula": "RbErO2", "space_group": "R-3m", "lattice_lengths_A": [3.425, 3.425, 19.4], "face": "(0001)", "cells_in_the_ending": 2, "outer_planes_before_relaxing": "Rb, O₂ at 2.1 Å", "on_the_relaxed_bare_face": "each element's outermost atom lies at a depth of 0.0 Å for Rb, 1.8 Å for O and 2.9 Å for Er", "hse06_gap_eV": 5.09, "r2scan_rvv10_gap_without_spin_orbit_coupling_eV": 4.09, "spin_orbit_coupling_included": true, "bare_ionisation_energy_eV": 2.19, "bare_electron_affinity_eV": -2.9}, "film": {"formula": "BaSiF6", "space_group": "R-3m", "lattice_lengths_A": [7.131, 7.131, 6.939], "face": "(11-20)", "cells_in_the_ending": 1, "outer_planes_before_relaxing": "F₂, BaSiF₂ at 1.2 Å, F₂ at 2.4 Å", "on_the_relaxed_bare_face": "each element's outermost atom lies at a depth of 0.0 Å for F, 1.2 Å for Si and 1.3 Å for Ba", "note": "The lattice lengths are the unstrained crystal's, and the bare levels the strained film's.", "hse06_gap_eV": 10.32, "r2scan_rvv10_gap_without_spin_orbit_coupling_eV": 8.84, "spin_orbit_coupling_included": true, "bare_ionisation_energy_eV": 10.47, "bare_electron_affinity_eV": 0.16}, "fit": "3 cells of BaSiF₆(11-20) on 8 of RbErO₂(0001), with [0001] along [1-210], in 81.3 Å² and 240 atoms; the film is strained by −1.3% and −4.0% in the plane and +2.1% along its normal", "values": {"valence_offset_eV": -8.33, "conduction_offset_eV": -3.1, "work_of_separation_J_per_m2": 0.21, "shortest_distance_across_A": 2.94, "interface_dipole_eV": -0.04, "alignment": "staggered (type II), with the lower conduction edge in BaSiF₆ and the higher valence edge in RbErO₂"}, "standard_errors": {}, "definitions": {"valence_offset_eV": "The film's valence edge less the substrate's.", "conduction_offset_eV": "The film's conduction edge less the substrate's.", "work_of_separation_J_per_m2": "The energy to part the interface into two relaxed slabs, with the film still strained.", "shortest_distance_across_A": "The shortest distance between an atom of the substrate and one of the film.", "interface_dipole_eV": "How far joining raises the film's levels against the substrate's, from where a common vacuum level puts them."}, "search": ["the learned potential PET-MAD, with D3's dispersion, relaxed 32 placings, and has a work of separation of 0.65 J/m² for this one", "RbErO₂(0001) is made neutral by a partly filled outer plane, and ends, before relaxing and in 2 cells of its face, in Rb, O₂ at 2.1 Å", "BaSiF₆ ends, before relaxing and in one cell of its face, in F₂, BaSiF₂ at 1.2 Å, F₂ at 2.4 Å", "the potential has no spin, and was given Y in place of Er"], "other_endings": [], "bonding": "shortest distance across 2.94 Å (F–Rb, the film's atom first); contacts within 1.17 times their covalent radii and 0.7 Å of both atoms' shortest: F–Rb 6.2 per nm² at 2.94–3.20 Å", "structure": {"cell_A": [[-6.85, 0.0, 0.0], [0.0, -11.864, 0.0], [0.0, 0.0, 56.0]], "symbols": "Rb O O Er Er O O Rb Rb O O Er Er O O Rb Rb O O Er Er O O Rb Rb O O Er Er O O Rb Rb O O Er Er O O Rb Rb O O Er Er O O Rb Rb O O Er Er O O Rb Rb O O Er Er O O Rb Rb O O Er Er O O Rb Rb O O Er Er O O Rb Rb O O Er Er O O Rb Rb O O Er Er O O Rb F F Ba Si F F F F F F Ba Si F F F F F F Ba Si F F F F F F Ba Si F F F F F F Ba Si F F F F F F Ba Si F F F F F F Ba Si F F F F F F Ba Si F F F F F F Ba Si F F F F F F Ba Si F F F F F F Ba Si F F F F F F Ba Si F F F F F F Ba Si F F F F F F Ba Si F F F F F F Ba Si F F F F F F Ba Si F F F F F F Ba Si F F F F F F Ba Si F F F F", "substrate_atoms": 96, "positions_from_the_learned_potential_A": [[-5.26, -8.97, 6.74], [-6.81, -9.86, 8.69], [-3.49, -9.92, 8.59], [-3.42, -7.9, 9.69], [-5.15, -10.88, 9.84], [-5.12, -8.88, 10.97], [-0.04, -0.02, 10.92], [-3.42, -9.89, 13.02], [-6.85, -9.89, 13.02], [-5.14, -10.88, 15.13], [-3.42, -7.91, 15.13], [-6.85, -11.86, 16.26], [-5.14, -8.9, 16.26], [-3.42, -9.89, 17.39], [-6.85, -9.89, 17.39], [-3.42, -7.91, 19.49], [-5.14, -10.88, 19.49], [-5.16, -8.91, 21.48], [-1.68, -8.87, 21.53], [-0.02, -9.89, 22.78], [-3.42, -9.88, 22.65], [-3.47, -7.94, 23.78], [-5.09, -10.85, 23.85], [-5.09, -8.89, 25.8], [-0.13, -6.01, 6.74], [-1.67, -6.89, 8.69], [-5.2, -6.96, 8.59], [-5.13, -4.94, 9.69], [-0.01, -7.91, 9.84], [-6.83, -5.92, 10.97], [-1.75, -8.92, 10.92], [-5.14, -6.92, 13.02], [-1.71, -6.92, 13.02], [-0.0, -7.91, 15.13], [-5.14, -4.94, 15.13], [-1.71, -8.9, 16.26], [-6.85, -5.93, 16.26], [-5.14, -6.92, 17.39], [-1.71, -6.92, 17.39], [-5.14, -4.94, 19.49], [-6.85, -7.91, 19.49], [-0.02, -5.95, 21.48], [-3.39, -5.92, 21.53], [-1.72, -6.93, 22.8], [-5.13, -6.92, 22.67], [-5.18, -4.96, 23.77], [-6.79, -7.88, 23.89], [-6.73, -5.85, 25.82], [-3.55, -0.08, 6.74], [-5.1, -0.96, 8.69], [-1.78, -1.02, 8.59], [-1.71, -10.87, 9.69], [-3.44, -1.98, 9.84], [-3.4, -11.85, 10.97], [-5.18, -2.98, 10.92], [-1.71, -0.99, 13.02], [-5.14, -0.99, 13.02], [-3.42, -1.98, 15.13], [-1.71, -10.88, 15.13], [-5.14, -2.97, 16.26], [-3.42, -11.86, 16.26], [-1.71, -0.99, 17.39], [-5.14, -0.99, 17.39], [-1.71, -10.88, 19.49], [-3.42, -1.98, 19.49], [-3.44, -0.01, 21.46], [-6.82, -11.84, 21.51], [-5.15, -1.0, 22.77], [-1.7, -0.98, 22.64], [-1.76, -10.9, 23.77], [-3.37, -1.94, 23.85], [-3.38, -11.83, 25.77], [-1.84, -3.04, 6.74], [-3.38, -3.93, 8.69], [-0.07, -3.99, 8.59], [-6.84, -1.97, 9.69], [-1.73, -4.95, 9.84], [-1.69, -2.95, 10.97], [-3.46, -5.95, 10.92], [-6.85, -3.95, 13.02], [-3.42, -3.95, 13.02], [-1.71, -4.94, 15.13], [-0.0, -1.98, 15.13], [-3.42, -5.93, 16.26], [-1.71, -2.97, 16.26], [-6.85, -3.95, 17.39], [-3.42, -3.95, 17.39], [-6.85, -1.98, 19.49], [-1.71, -4.94, 19.49], [-1.73, -2.98, 21.46], [-5.1, -2.95, 21.51], [-3.43, -3.96, 22.79], [-6.84, -3.95, 22.65], [-0.04, -1.99, 23.75], [-1.65, -4.9, 23.87], [-1.59, -2.87, 25.78], [-0.51, -0.72, 49.24], [-2.99, -5.93, 49.26], [-2.89, -1.36, 47.96], [-4.03, -5.32, 48.12], [-3.06, -3.92, 48.08], [-0.44, -2.76, 48.11], [-3.04, -5.97, 46.89], [-0.46, -0.73, 46.87], [-2.74, -2.66, 45.56], [-0.76, -4.0, 45.57], [-5.18, -3.34, 44.41], [-1.75, -3.34, 44.36], [-0.75, -1.98, 44.37], [-2.75, -4.69, 44.39], [-0.77, -4.01, 43.18], [-2.74, -2.67, 43.17], [-0.46, -0.69, 41.93], [-3.05, -5.98, 41.93], [-2.9, -1.36, 40.73], [-4.04, -5.32, 40.73], [-3.03, -3.96, 40.73], [-0.48, -2.72, 40.74], [-3.05, -5.99, 39.54], [-0.45, -0.7, 39.53], [-2.74, -2.67, 38.29], [-0.77, -4.01, 38.29], [-5.18, -3.34, 37.09], [-1.75, -3.34, 37.09], [-0.75, -1.98, 37.09], [-2.76, -4.7, 37.1], [-0.77, -4.01, 35.9], [-2.74, -2.67, 35.89], [-0.46, -0.69, 34.65], [-3.05, -5.98, 34.65], [-2.91, -1.37, 33.56], [-4.05, -5.33, 33.47], [-3.07, -3.96, 33.39], [-0.46, -2.75, 33.45], [-3.04, -6.01, 32.27], [-0.5, -0.76, 32.24], [-2.78, -2.6, 30.78], [-0.83, -3.93, 30.82], [-5.23, -3.34, 29.99], [-1.83, -3.35, 29.59], [-0.83, -1.96, 29.47], [-2.82, -4.73, 29.69], [-0.83, -4.05, 28.44], [-2.88, -2.78, 28.41], [-2.79, -8.63, 49.24], [-5.28, -1.98, 49.26], [-5.18, -9.27, 47.96], [-6.32, -1.36, 48.12], [-5.34, -11.83, 48.08], [-2.72, -10.67, 48.11], [-5.32, -2.02, 46.89], [-2.74, -8.64, 46.87], [-5.03, -10.57, 45.56], [-3.04, -0.04, 45.57], [-0.61, -11.25, 44.41], [-4.03, -11.25, 44.36], [-3.03, -9.89, 44.37], [-5.03, -0.74, 44.39], [-3.05, -0.06, 43.18], [-5.02, -10.58, 43.17], [-2.74, -8.6, 41.93], [-5.34, -2.03, 41.93], [-5.18, -9.27, 40.73], [-6.32, -1.36, 40.73], [-5.31, -0.01, 40.73], [-2.76, -10.63, 40.74], [-5.34, -2.04, 39.54], [-2.74, -8.6, 39.53], [-5.02, -10.58, 38.29], [-3.05, -0.05, 38.29], [-0.61, -11.25, 37.09], [-4.04, -11.25, 37.09], [-3.03, -9.89, 37.09], [-5.04, -0.74, 37.1], [-3.05, -0.06, 35.9], [-5.02, -10.58, 35.89], [-2.74, -8.6, 34.65], [-5.34, -2.03, 34.65], [-5.19, -9.28, 33.56], [-6.33, -1.38, 33.48], [-5.36, -0.01, 33.38], [-2.75, -10.65, 33.46], [-5.32, -2.05, 32.27], [-2.78, -8.66, 32.24], [-5.09, -10.49, 30.77], [-3.13, -11.8, 30.94], [-0.66, -11.28, 30.01], [-4.07, -11.24, 29.65], [-3.08, -9.85, 29.55], [-5.07, -0.77, 29.71], [-2.99, -0.11, 28.59], [-5.03, -10.71, 28.38], [-5.08, -4.68, 49.24], [-0.71, -9.89, 49.26], [-0.61, -5.32, 47.96], [-1.75, -9.27, 48.12], [-0.77, -7.87, 48.08], [-5.01, -6.72, 48.11], [-0.76, -9.93, 46.89], [-5.02, -4.69, 46.87], [-0.46, -6.61, 45.56], [-5.33, -7.95, 45.57], [-2.89, -7.29, 44.41], [-6.32, -7.29, 44.36], [-5.32, -5.93, 44.37], [-0.47, -8.65, 44.39], [-5.34, -7.97, 43.18], [-0.45, -6.63, 43.17], [-5.02, -4.64, 41.93], [-0.77, -9.94, 41.93], [-0.61, -5.32, 40.73], [-1.75, -9.27, 40.73], [-0.75, -7.91, 40.73], [-5.04, -6.68, 40.74], [-0.77, -9.95, 39.54], [-5.02, -4.65, 39.53], [-0.46, -6.62, 38.29], [-5.34, -7.96, 38.29], [-2.9, -7.3, 37.09], [-6.32, -7.3, 37.09], [-5.31, -5.94, 37.09], [-0.48, -8.65, 37.1], [-5.34, -7.97, 35.9], [-0.45, -6.63, 35.89], [-5.02, -4.64, 34.65], [-0.77, -9.94, 34.65], [-0.62, -5.33, 33.57], [-1.77, -9.29, 33.48], [-0.79, -7.92, 33.39], [-5.03, -6.7, 33.45], [-0.76, -9.98, 32.27], [-5.06, -4.7, 32.24], [-0.53, -6.57, 30.83], [-5.4, -7.85, 30.9], [-2.96, -7.3, 30.0], [-6.4, -7.3, 29.66], [-5.45, -5.88, 29.53], [-0.51, -8.71, 29.76], [-5.37, -7.98, 28.53], [-0.6, -6.78, 28.46]], "relaxed_positions_A": [[-5.26, -8.97, 6.74], [-6.81, -9.86, 8.69], [-3.49, -9.92, 8.59], [-3.42, -7.9, 9.69], [-5.15, -10.88, 9.84], [-5.12, -8.88, 10.97], [-0.04, -0.02, 10.92], [-3.42, -9.89, 13.02], [-6.85, -9.89, 13.02], [-5.14, -10.88, 15.13], [-3.42, -7.91, 15.13], [-6.85, -11.86, 16.26], [-5.14, -8.9, 16.26], [-3.42, -9.89, 17.39], [-6.85, -9.89, 17.39], [-3.42, -7.91, 19.49], [-5.14, -10.88, 19.49], [-5.18, -8.92, 21.57], [-1.7, -8.89, 21.62], [-0.04, -9.91, 22.79], [-3.43, -9.89, 22.67], [-3.49, -7.95, 23.8], [-5.11, -10.86, 23.88], [-5.09, -8.88, 25.68], [-0.13, -6.01, 6.74], [-1.67, -6.89, 8.69], [-5.2, -6.96, 8.59], [-5.13, -4.94, 9.69], [-0.01, -7.91, 9.84], [-6.83, -5.92, 10.97], [-1.75, -8.92, 10.92], [-5.14, -6.92, 13.02], [-1.71, -6.92, 13.02], [0.0, -7.91, 15.13], [-5.14, -4.94, 15.13], [-1.71, -8.9, 16.26], [-6.85, -5.93, 16.26], [-5.14, -6.92, 17.39], [-1.71, -6.92, 17.39], [-5.14, -4.94, 19.49], [-6.85, -7.91, 19.49], [-0.04, -5.96, 21.57], [-3.41, -5.93, 21.62], [-1.75, -6.94, 22.8], [-5.14, -6.93, 22.66], [-5.2, -4.98, 23.79], [-6.81, -7.89, 23.88], [-6.77, -5.88, 25.67], [-3.55, -0.08, 6.74], [-5.1, -0.96, 8.69], [-1.78, -1.02, 8.59], [-1.71, -10.87, 9.69], [-3.44, -1.98, 9.84], [-3.4, -11.85, 10.97], [-5.18, -2.98, 10.92], [-1.71, -0.99, 13.02], [-5.14, -0.99, 13.02], [-3.42, -1.98, 15.13], [-1.71, -10.88, 15.13], [-5.14, -2.97, 16.26], [-3.42, -11.86, 16.26], [-1.71, -0.99, 17.39], [-5.14, -0.99, 17.39], [-1.71, -10.88, 19.49], [-3.42, -1.98, 19.49], [-3.46, -0.02, 21.57], [-6.84, -11.86, 21.61], [-5.17, -1.01, 22.78], [-1.72, -0.99, 22.66], [-1.78, -10.91, 23.8], [-3.39, -1.96, 23.88], [-3.39, -11.84, 25.66], [-1.84, -3.04, 6.74], [-3.38, -3.93, 8.69], [-0.07, -3.99, 8.59], [-6.84, -1.97, 9.69], [-1.73, -4.95, 9.84], [-1.69, -2.95, 10.97], [-3.46, -5.95, 10.92], [-6.85, -3.95, 13.02], [-3.42, -3.95, 13.02], [-1.71, -4.94, 15.13], [0.0, -1.98, 15.13], [-3.42, -5.93, 16.26], [-1.71, -2.97, 16.26], [-6.85, -3.95, 17.39], [-3.42, -3.95, 17.39], [-6.85, -1.98, 19.49], [-1.71, -4.94, 19.49], [-1.75, -2.99, 21.57], [-5.12, -2.96, 21.61], [-3.46, -3.98, 22.79], [-6.85, -3.96, 22.66], [-0.06, -2.01, 23.79], [-1.67, -4.92, 23.89], [-1.63, -2.92, 25.67], [-0.48, -0.69, 49.08], [-2.96, -5.9, 49.1], [-2.86, -1.33, 47.8], [-4.0, -5.29, 47.96], [-3.03, -3.89, 47.92], [-0.41, -2.73, 47.95], [-3.01, -5.94, 46.72], [-0.43, -0.7, 46.71], [-2.71, -2.62, 45.4], [-0.73, -3.96, 45.4], [-5.15, -3.31, 44.25], [-1.72, -3.3, 44.2], [-0.72, -1.95, 44.21], [-2.72, -4.66, 44.23], [-0.74, -3.98, 43.02], [-2.71, -2.64, 43.01], [-0.43, -0.66, 41.76], [-3.02, -5.95, 41.77], [-2.87, -1.33, 40.57], [-4.01, -5.29, 40.57], [-3.0, -3.93, 40.57], [-0.45, -2.69, 40.58], [-3.02, -5.96, 39.38], [-0.42, -0.66, 39.37], [-2.71, -2.63, 38.13], [-0.74, -3.97, 38.13], [-5.15, -3.31, 36.93], [-1.73, -3.31, 36.93], [-0.72, -1.95, 36.93], [-2.73, -4.67, 36.94], [-0.74, -3.98, 35.74], [-2.71, -2.64, 35.73], [-0.43, -0.66, 34.49], [-3.02, -5.95, 34.49], [-2.88, -1.35, 33.27], [-4.03, -5.31, 33.3], [-3.03, -3.95, 33.23], [-0.47, -2.71, 33.35], [-3.04, -6.03, 32.13], [-0.46, -0.73, 32.09], [-2.73, -2.56, 30.78], [-0.75, -3.86, 30.88], [-5.17, -3.31, 29.7], [-1.74, -3.31, 29.61], [-0.77, -1.92, 29.49], [-2.72, -4.7, 29.76], [-0.73, -4.06, 28.52], [-2.8, -2.79, 28.43], [-2.76, -8.6, 49.08], [-5.25, -1.95, 49.1], [-5.15, -9.24, 47.8], [-6.29, -1.33, 47.96], [-5.31, -11.79, 47.92], [-2.7, -10.64, 47.95], [-5.29, -1.99, 46.72], [-2.71, -8.61, 46.71], [-5.0, -10.53, 45.4], [-3.01, -0.01, 45.4], [-0.58, -11.21, 44.25], [-4.01, -11.21, 44.2], [-3.01, -9.86, 44.21], [-5.0, -0.71, 44.23], [-3.02, -0.03, 43.02], [-4.99, -10.55, 43.01], [-2.71, -8.57, 41.76], [-5.31, -2.0, 41.77], [-5.15, -9.24, 40.57], [-6.29, -1.33, 40.57], [-5.28, 0.03, 40.57], [-2.73, -10.6, 40.58], [-5.31, -2.0, 39.38], [-2.71, -8.57, 39.37], [-4.99, -10.54, 38.13], [-3.02, -0.02, 38.13], [-0.58, -11.22, 36.93], [-4.01, -11.22, 36.93], [-3.0, -9.86, 36.93], [-5.01, -0.71, 36.94], [-3.02, -0.03, 35.74], [-4.99, -10.55, 35.73], [-2.71, -8.57, 34.49], [-5.31, -2.0, 34.49], [-5.17, -9.26, 33.28], [-6.31, -1.36, 33.3], [-5.32, -0.0, 33.22], [-2.75, -10.62, 33.34], [-5.33, -2.07, 32.13], [-2.74, -8.66, 32.08], [-5.02, -10.45, 30.76], [-3.03, -11.74, 30.92], [-0.59, -11.23, 29.7], [-4.01, -11.22, 29.62], [-3.03, -9.83, 29.48], [-5.0, -0.74, 29.76], [-2.97, -0.12, 28.57], [-5.03, -10.73, 28.4], [-5.05, -4.65, 49.08], [-0.68, -9.86, 49.1], [-0.58, -5.28, 47.8], [-1.72, -9.24, 47.96], [-0.75, -7.84, 47.92], [-4.98, -6.69, 47.95], [-0.73, -9.9, 46.72], [-4.99, -4.65, 46.71], [-0.43, -6.58, 45.4], [-5.3, -7.92, 45.4], [-2.86, -7.26, 44.25], [-6.29, -7.26, 44.2], [-5.29, -5.9, 44.21], [-0.44, -8.62, 44.23], [-5.31, -7.94, 43.02], [-0.42, -6.59, 43.01], [-4.99, -4.61, 41.76], [-0.74, -9.91, 41.77], [-0.58, -5.29, 40.57], [-1.73, -9.24, 40.57], [-0.72, -7.88, 40.57], [-5.01, -6.64, 40.58], [-0.74, -9.91, 39.38], [-4.99, -4.62, 39.37], [-0.43, -6.59, 38.13], [-5.31, -7.93, 38.13], [-2.87, -7.26, 36.93], [-6.29, -7.26, 36.93], [-5.28, -5.9, 36.93], [-0.45, -8.62, 36.94], [-5.31, -7.94, 35.74], [-0.42, -6.59, 35.73], [-4.99, -4.61, 34.49], [-0.74, -9.91, 34.49], [-0.6, -5.3, 33.28], [-1.74, -9.27, 33.3], [-0.74, -7.91, 33.23], [-5.03, -6.66, 33.36], [-0.76, -9.99, 32.13], [-5.03, -4.69, 32.09], [-0.46, -6.5, 30.79], [-5.33, -7.8, 30.91], [-2.9, -7.27, 29.71], [-6.32, -7.27, 29.64], [-5.35, -5.87, 29.51], [-0.44, -8.66, 29.79], [-5.29, -8.0, 28.56], [-0.52, -6.75, 28.45]], "largest_force_eV_per_A": 0.205}, "notes_on_the_results": {"warnings": ["Alone, the slab of RbErO₂ has states deep in its gap, as a face that isn't fully reconstructed does. Its bare levels, the dipole and the work may therefore be far from a real surface's, and so may the line-up where the crystals hardly bond.", "In the slab of BaSiF₆, the elements' potentials have shifted from the bulk's by amounts that differ by 0.33 eV, and their mean places its edges."]}, "run_times": ["structure search with the learned potential PET-MAD and D3 (240 atoms): 1,516 s on 16 vCPUs (AMD EPYC).", "r²SCAN+rVV10 potentials and edges of a bulk crystal in our DFT code, 2 runs (4 to 8 atoms): 5 to 7 s each on 16 vCPUs (AMD EPYC, Intel Xeon).", "HSE06 band edges of a bulk crystal in our DFT code (4 atoms): 30 s on 16 vCPUs (Intel Xeon).", "HSE06 band edges of a bulk crystal in our DFT code (8 atoms): 8 s on 16 vCPUs (AMD EPYC).", "r²SCAN+rVV10 relaxation of a slab in our DFT code (240 atoms): 7,927 s on 16 vCPUs (Intel Xeon).", "r²SCAN+rVV10 relaxation of a slab in our DFT code, 3 runs (96 to 240 atoms): 52 to 927 s each on 16 vCPUs (AMD EPYC, Intel Xeon).", "r²SCAN+rVV10 single point of a slab in our DFT code, 3 runs (96 to 240 atoms): 28 to 339 s each on 16 vCPUs (AMD EPYC, Intel Xeon)."]}